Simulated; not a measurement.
{"material": "I-42d CuGaTe₂(110) on Pnma LaYO₃(100)", "family": "junctions of semiconductors and insulators", "design": {"substrate": "LaYO3", "film": "CuGaTe2", "fit": 1}, "method": "One abrupt interface between two stoichiometric slabs in vacuum, at 0 K, with the film strained to the substrate. Indices are on the axes of each space group's standard setting. Each crystal was relaxed beforehand in r²SCAN+rVV10 in VASP. The learned potential PET-MAD ranked its faces and endings, and with D3 chose the arrangement, and but for magnetic metals and some other magnets set the film's thinning and inner displacements and each slab's far face, which DFT holds as they are. r²SCAN+rVV10 in our DFT code (PAW, 480 eV, dipole correction) relaxed up to 6 Å on each side of the interface, and the same atoms of each slab alone, for up to three pairs of endings. The values are those of the pair with the highest work of separation less the cost of its two cuts, which is the potential's less what the bare slabs gain in DFT. Band edges are those of the unstrained bulk crystals in HSE06, plus any spin–orbit shift from r²SCAN in VASP, lined up by the atoms' potentials in each slab's middle, and followed to the interface along any field there.", "check_against_measurements": {"summary": "The valence offsets were compared with published measurements on 103 pairs, whatever face was measured, and the conduction offsets on 40, many of them derived from measured gaps. They were 0.91 and 0.93 eV off (root mean square). Half of the valence offsets were within 0.38 eV, but 19 missed by over 1 eV, and the worst by 3.9 eV. Sorted afterwards, those with a face that is said to be made neutral by a partly filled plane, or with a warning of a field, did no better than predicting no change, and those with a gap of over 6 eV were about 1.2 eV off. The work and the dipole are unchecked. About a fifth of the library was added after this comparison: most of its magnets, ordered alloys and semimetals, every crystal of over 24 atoms, and those with Pr, Nd or a noble gas.", "properties": {"valence offset": {"bar": "missed, with a mean error in a change of 0.92 eV, against a bar of 0.35 and 1.76 for predicting no change", "least_change_taken_as_resolved": "0.95 eV"}, "conduction offset": {"bar": "missed, with a mean error in a change of 0.70 eV, against a bar of 0.35 and 1.42 for predicting no change", "least_change_taken_as_resolved": "0.95 eV"}}}, "known_limit": "Our DFT code often warns that a k-mesh, which is shifted off Γ, lacks the crystal's symmetry. For 107 bulk crystals with that warning, the HSE06 gaps were within 0.1 eV of VASP's. Its effect on the slabs is untested.", "warnings": ["Nothing tests how far the two crystals would react in time, or whether this interface could be grown. Other faces, endings or oxygen contents can give very different values."], "substrate": {"formula": "LaYO3", "space_group": "Pnma", "lattice_lengths_A": [6.075, 8.487, 5.868], "face": "(100)", "cells_in_the_ending": 1, "outer_planes_before_relaxing": "O₂, LaO at 0.8 Å, Y₂ at 1.2 Å, LaO at 1.5 Å", "on_the_relaxed_bare_face": "each element's outermost atom lies at a depth of 0.0 Å for O, 0.6 Å for La and 0.8 Å for Y", "hse06_gap_eV": 6.36, "r2scan_rvv10_gap_without_spin_orbit_coupling_eV": 4.99, "spin_orbit_coupling_included": true, "bare_ionisation_energy_eV": 6.52, "bare_electron_affinity_eV": 0.17}, "film": {"formula": "CuGaTe2", "space_group": "I-42d", "lattice_lengths_A": [6.003, 6.003, 11.971], "face": "(110)", "cells_in_the_ending": 1, "outer_planes_before_relaxing": "CuGaTe₂, CuGaTe₂ at 2.2 Å", "on_the_relaxed_bare_face": "each element's outermost atom lies at a depth of 0.0 Å for Te, 0.9 Å for Ga and 0.9 Å for Cu", "note": "The lattice lengths are the unstrained crystal's, and the bare levels the strained film's.", "hse06_gap_eV": 1.2, "r2scan_rvv10_gap_without_spin_orbit_coupling_eV": 0.78, "spin_orbit_coupling_included": true, "bare_ionisation_energy_eV": 4.96, "bare_electron_affinity_eV": 3.76}, "fit": "2 cells of CuGaTe₂(110) on 2 of LaYO₃(100), with [1-10] along [010], in 99.6 Å² and 208 atoms; the film is strained by +0.0% and −2.0% in the plane and +1.1% along its normal", "values": {"valence_offset_eV": 2.7, "conduction_offset_eV": -2.46, "work_of_separation_J_per_m2": 1.17, "shortest_distance_across_A": 1.84, "interface_dipole_eV": 1.14, "alignment": "straddling (type I), with the lower conduction edge in CuGaTe₂ and the higher valence edge in CuGaTe₂"}, "standard_errors": {}, "definitions": {"valence_offset_eV": "The film's valence edge less the substrate's.", "conduction_offset_eV": "The film's conduction edge less the substrate's.", "work_of_separation_J_per_m2": "The energy to part the interface into two relaxed slabs, with the film still strained.", "shortest_distance_across_A": "The shortest distance between an atom of the substrate and one of the film.", "interface_dipole_eV": "How far joining raises the film's levels against the substrate's, from where a common vacuum level puts them."}, "search": ["the learned potential PET-MAD, with D3's dispersion, relaxed 32 placings, and has a work of separation of 1.21 J/m² for this one", "LaYO₃ ends, before relaxing and in one cell of its face, in O₂, LaO at 0.8 Å, Y₂ at 1.2 Å, LaO at 1.5 Å", "CuGaTe₂ ends, before relaxing and in one cell of its face, in CuGaTe₂, CuGaTe₂ at 2.2 Å"], "other_endings": [], "bonding": "shortest distance across 1.84 Å (Ga–O, the film's atom first); contacts within 1.17 times their covalent radii and 0.7 Å of both atoms' shortest: Ga–O 2.0 per nm² at 1.84–1.85 Å, Cu–O 2.0 per nm² at 1.97 Å, Te–La 4.0 per nm² at 3.25–3.62 Å, Te–Y 8.0 per nm² at 3.52–3.72 Å", "structure": {"cell_A": [[0.0, 8.487, 0.0], [-11.735, 0.0, 0.0], [0.0, 0.0, 53.76]], "symbols": "O O O La Y Y La O O O O O O La Y Y La O O O O O O La Y Y La O O O O O O La Y Y La O O O O O O La Y Y La O O O O O O La Y Y La O O O O O O La Y Y La O O O O O O La Y Y La O O O O O O La Y Y La O O O O O O La Y Y La O O O O O O La Y Y La O O O O O O La Y Y La O O O Te Cu Ga Te Te Cu Ga Te Te Cu Ga Te Te Cu Ga Te Te Cu Ga Te Te Cu Ga Te Te Cu Ga Te Te Cu Ga Te Te Cu Ga Te Te Cu Ga Te Te Cu Ga Te Te Cu Ga Te Te Cu Ga Te Te Cu Ga Te Te Cu Ga Te Te Cu Ga Te Te Cu Ga Te Te Cu Ga Te Te Cu Ga Te Te Cu Ga Te Te Cu Ga Te Te Cu Ga Te", "substrate_atoms": 120, "positions_from_the_learned_potential_A": [[-0.75, 4.11, 6.64], [-0.75, 0.13, 6.64], [-3.59, 2.12, 7.11], [-5.92, 6.36, 7.29], [-2.77, 0.1, 7.5], [-2.77, 4.14, 7.5], [-11.67, 2.12, 7.6], [-2.29, 6.36, 7.71], [-4.6, 4.88, 8.67], [-4.6, 7.86, 8.66], [-1.86, 3.69, 9.37], [-1.86, 0.55, 9.38], [-5.1, 2.12, 10.05], [-3.07, 6.37, 10.14], [-5.84, 0.01, 10.46], [-5.84, 4.23, 10.46], [-2.85, 2.12, 10.82], [-0.72, 6.37, 10.76], [-4.06, 4.83, 11.66], [-4.06, 7.9, 11.66], [-1.13, 3.66, 12.34], [-1.13, 0.59, 12.34], [-3.7, 2.12, 13.16], [-5.77, 6.37, 13.22], [-2.93, 0.0, 13.52], [-2.93, 4.24, 13.52], [-0.09, 2.12, 13.82], [-2.17, 6.37, 13.88], [-4.74, 4.83, 14.7], [-4.74, 7.9, 14.7], [-1.81, 3.66, 15.38], [-1.81, 0.59, 15.38], [-5.1, 2.12, 16.19], [-3.03, 6.37, 16.26], [-5.87, 0.0, 16.56], [-5.87, 4.24, 16.56], [-2.84, 2.12, 16.86], [-0.76, 6.37, 16.92], [-4.06, 4.83, 17.74], [-4.06, 7.9, 17.74], [-1.13, 3.66, 18.42], [-1.13, 0.59, 18.42], [-3.66, 2.12, 19.34], [-5.81, 6.38, 19.47], [-2.93, 8.48, 19.52], [-2.93, 4.25, 19.56], [-0.12, 2.14, 19.92], [-2.28, 6.37, 19.88], [-4.64, 4.83, 20.88], [-4.72, 8.0, 20.79], [-1.71, 3.62, 21.4], [-1.71, 0.49, 21.4], [-5.23, 2.16, 22.2], [-2.95, 6.45, 22.24], [-5.84, 8.44, 22.67], [-5.81, 4.32, 22.66], [-3.02, 2.04, 22.56], [-0.63, 6.35, 22.16], [-3.75, 4.41, 23.67], [-3.78, 8.31, 23.47], [-6.62, 4.11, 6.64], [-6.62, 0.13, 6.64], [-9.45, 2.12, 7.11], [-0.05, 6.36, 7.29], [-8.63, 0.1, 7.5], [-8.63, 4.14, 7.5], [-5.81, 2.12, 7.6], [-8.16, 6.36, 7.71], [-10.47, 4.88, 8.67], [-10.47, 7.86, 8.66], [-7.73, 3.69, 9.37], [-7.73, 0.55, 9.38], [-10.96, 2.12, 10.05], [-8.94, 6.37, 10.14], [-11.71, 0.01, 10.46], [-11.7, 4.23, 10.46], [-8.71, 2.12, 10.82], [-6.59, 6.37, 10.76], [-9.93, 4.83, 11.66], [-9.93, 7.9, 11.66], [-6.99, 3.66, 12.34], [-6.99, 0.59, 12.34], [-9.56, 2.12, 13.16], [-11.64, 6.37, 13.22], [-8.8, 0.0, 13.52], [-8.8, 4.24, 13.52], [-5.96, 2.12, 13.82], [-8.04, 6.37, 13.88], [-10.61, 4.83, 14.7], [-10.61, 7.9, 14.7], [-7.68, 3.66, 15.38], [-7.68, 0.59, 15.38], [-10.97, 2.12, 16.19], [-8.89, 6.37, 16.26], [0.0, 0.0, 16.56], [0.0, 4.24, 16.56], [-8.71, 2.12, 16.86], [-6.63, 6.37, 16.92], [-9.93, 4.83, 17.74], [-9.93, 7.9, 17.74], [-6.99, 3.66, 18.42], [-6.99, 0.59, 18.42], [-9.52, 2.12, 19.36], [-11.71, 6.35, 19.52], [-8.8, 8.47, 19.55], [-8.8, 4.25, 19.51], [-6.0, 2.11, 19.91], [-8.12, 6.36, 19.89], [-10.58, 4.69, 20.8], [-10.5, 7.94, 20.88], [-7.56, 3.74, 21.4], [-7.56, 0.63, 21.38], [-11.14, 2.08, 22.25], [-8.83, 6.27, 22.23], [-11.68, 8.39, 22.67], [-11.71, 4.3, 22.68], [-8.9, 2.2, 22.53], [-6.54, 6.38, 22.3], [-9.64, 4.41, 23.47], [-9.61, 8.24, 23.67], [-6.98, 6.32, 46.82], [-8.11, 0.02, 46.13], [-8.09, 4.06, 46.16], [-6.98, 2.02, 47.12], [-10.1, 8.35, 44.61], [-5.89, 2.1, 44.79], [-11.48, 2.09, 44.59], [-4.23, 0.07, 44.52], [-7.14, 2.08, 42.52], [-8.6, 4.18, 42.45], [-8.62, 8.4, 42.45], [-7.11, 6.26, 42.4], [-4.2, 8.37, 40.35], [-5.68, 6.29, 40.3], [-11.54, 6.29, 40.31], [-10.07, 8.46, 40.26], [-7.13, 6.34, 38.21], [-8.61, 8.41, 38.16], [-8.61, 4.17, 38.16], [-7.13, 2.0, 38.11], [-10.06, 8.37, 36.06], [-11.54, 6.29, 36.01], [-5.68, 6.29, 36.02], [-4.2, 8.46, 35.97], [-7.13, 2.09, 33.92], [-8.61, 4.17, 33.87], [-8.61, 8.41, 33.87], [-7.13, 6.24, 33.82], [-4.2, 8.37, 31.77], [-5.68, 6.29, 31.72], [-11.54, 6.29, 31.73], [-10.07, 8.46, 31.68], [-7.17, 6.37, 29.69], [-8.64, 8.45, 29.56], [-8.62, 4.17, 29.56], [-7.12, 2.01, 29.52], [-10.12, 8.35, 27.49], [-5.69, 1.99, 27.4], [-5.65, 6.34, 27.58], [-4.13, 8.45, 27.31], [-7.09, 2.01, 25.23], [-8.53, 4.2, 25.09], [-8.73, 8.39, 25.28], [-7.03, 6.3, 25.37], [-1.11, 2.08, 46.82], [-2.24, 4.27, 46.13], [-2.23, 8.3, 46.16], [-1.12, 6.26, 47.12], [-4.23, 4.11, 44.61], [-0.03, 6.34, 44.79], [-5.62, 6.34, 44.59], [-10.1, 4.31, 44.52], [-1.27, 6.33, 42.52], [-2.73, 8.43, 42.45], [-2.76, 4.16, 42.45], [-1.24, 2.01, 42.4], [-10.06, 4.12, 40.35], [-11.54, 2.05, 40.3], [-5.68, 2.05, 40.31], [-4.2, 4.21, 40.26], [-1.27, 2.09, 38.21], [-2.74, 4.17, 38.16], [-2.74, 8.41, 38.16], [-1.26, 6.24, 38.11], [-4.2, 4.12, 36.06], [-5.68, 2.05, 36.01], [-11.54, 2.05, 36.02], [-10.07, 4.21, 35.97], [-1.27, 6.34, 33.92], [-2.74, 8.41, 33.87], [-2.74, 4.17, 33.87], [-1.26, 2.0, 33.82], [-10.06, 4.12, 31.77], [-11.54, 2.05, 31.72], [-5.68, 2.05, 31.73], [-4.2, 4.21, 31.68], [-1.27, 2.12, 29.64], [-2.77, 4.18, 29.56], [-2.75, 8.43, 29.56], [-1.29, 6.25, 29.57], [-4.27, 4.11, 27.5], [-11.55, 6.23, 27.51], [-11.5, 2.1, 27.5], [-9.98, 4.22, 27.31], [-1.1, 6.3, 25.32], [-2.66, 8.37, 25.09], [-2.9, 4.43, 25.3], [-1.29, 2.12, 25.3]], "relaxed_positions_A": [[-0.75, 4.11, 6.64], [-0.75, 0.13, 6.64], [-3.59, 2.12, 7.11], [-5.92, 6.36, 7.29], [-2.77, 0.1, 7.5], [-2.77, 4.14, 7.5], [-11.67, 2.12, 7.6], [-2.29, 6.36, 7.71], [-4.6, 4.88, 8.67], [-4.6, 7.86, 8.66], [-1.86, 3.69, 9.37], [-1.86, 0.55, 9.38], [-5.1, 2.12, 10.05], [-3.07, 6.37, 10.14], [-5.84, 0.01, 10.46], [-5.84, 4.23, 10.46], [-2.85, 2.12, 10.82], [-0.72, 6.37, 10.76], [-4.06, 4.83, 11.66], [-4.06, 7.9, 11.66], [-1.13, 3.66, 12.34], [-1.13, 0.59, 12.34], [-3.7, 2.12, 13.16], [-5.77, 6.37, 13.22], [-2.93, 0.0, 13.52], [-2.93, 4.24, 13.52], [-0.09, 2.12, 13.82], [-2.17, 6.37, 13.88], [-4.74, 4.83, 14.7], [-4.74, 7.9, 14.7], [-1.81, 3.66, 15.38], [-1.81, 0.59, 15.38], [-5.1, 2.12, 16.19], [-3.03, 6.37, 16.26], [-5.87, 0.0, 16.56], [-5.87, 4.24, 16.56], [-2.84, 2.12, 16.86], [-0.76, 6.37, 16.92], [-4.06, 4.83, 17.74], [-4.06, 7.9, 17.74], [-1.13, 3.66, 18.42], [-1.13, 0.59, 18.42], [-3.66, 2.12, 19.34], [-5.82, 6.38, 19.47], [-2.93, 8.48, 19.52], [-2.93, 4.25, 19.56], [-0.12, 2.14, 19.92], [-2.29, 6.37, 19.87], [-4.64, 4.81, 20.88], [-4.72, 8.02, 20.78], [-1.71, 3.64, 21.4], [-1.71, 0.48, 21.4], [-5.24, 2.16, 22.22], [-2.94, 6.44, 22.24], [-5.84, 8.45, 22.67], [-5.8, 4.32, 22.67], [-3.02, 2.04, 22.57], [-0.62, 6.35, 22.15], [-3.75, 4.42, 23.68], [-3.78, 8.3, 23.47], [-6.62, 4.11, 6.64], [-6.62, 0.13, 6.64], [-9.45, 2.12, 7.11], [-0.05, 6.36, 7.29], [-8.63, 0.1, 7.5], [-8.63, 4.14, 7.5], [-5.81, 2.12, 7.6], [-8.16, 6.36, 7.71], [-10.47, 4.88, 8.67], [-10.47, 7.86, 8.66], [-7.73, 3.69, 9.37], [-7.73, 0.55, 9.38], [-10.96, 2.12, 10.05], [-8.94, 6.37, 10.14], [-11.71, 0.01, 10.46], [-11.7, 4.23, 10.46], [-8.71, 2.12, 10.82], [-6.59, 6.37, 10.76], [-9.93, 4.83, 11.66], [-9.93, 7.9, 11.66], [-6.99, 3.66, 12.34], [-6.99, 0.59, 12.34], [-9.56, 2.12, 13.16], [-11.64, 6.37, 13.22], [-8.8, 0.0, 13.52], [-8.8, 4.24, 13.52], [-5.96, 2.12, 13.82], [-8.04, 6.37, 13.88], [-10.61, 4.83, 14.7], [-10.61, 7.9, 14.7], [-7.68, 3.66, 15.38], [-7.68, 0.59, 15.38], [-10.97, 2.12, 16.19], [-8.89, 6.37, 16.26], [0.0, 0.0, 16.56], [0.0, 4.24, 16.56], [-8.71, 2.12, 16.86], [-6.63, 6.37, 16.92], [-9.93, 4.83, 17.74], [-9.93, 7.9, 17.74], [-6.99, 3.66, 18.42], [-6.99, 0.59, 18.42], [-9.52, 2.12, 19.36], [-11.71, 6.35, 19.51], [-8.79, 8.48, 19.55], [-8.8, 4.25, 19.52], [-5.99, 2.1, 19.91], [-8.13, 6.36, 19.88], [-10.58, 4.68, 20.79], [-10.5, 7.95, 20.88], [-7.56, 3.75, 21.4], [-7.57, 0.61, 21.38], [-11.16, 2.08, 22.26], [-8.82, 6.27, 22.23], [-11.67, 8.38, 22.67], [-11.71, 4.3, 22.68], [-8.91, 2.19, 22.54], [-6.52, 6.38, 22.28], [-9.64, 4.42, 23.47], [-9.61, 8.25, 23.68], [-6.99, 6.34, 46.82], [-8.11, 0.04, 46.13], [-8.1, 4.07, 46.16], [-6.99, 2.03, 47.12], [-10.1, 8.36, 44.62], [-5.9, 2.11, 44.79], [-11.49, 2.11, 44.59], [-4.24, 0.08, 44.52], [-7.15, 2.1, 42.52], [-8.61, 4.2, 42.45], [-8.63, 8.41, 42.45], [-7.11, 6.27, 42.41], [-4.2, 8.38, 40.36], [-5.68, 6.3, 40.31], [-11.55, 6.3, 40.31], [-10.07, 8.47, 40.26], [-7.14, 6.35, 38.21], [-8.62, 8.43, 38.16], [-8.62, 4.18, 38.16], [-7.14, 2.01, 38.12], [-10.07, 8.38, 36.07], [-11.55, 6.3, 36.02], [-5.68, 6.3, 36.02], [-4.21, 8.47, 35.97], [-7.14, 2.11, 33.92], [-8.62, 4.18, 33.87], [-8.62, 8.42, 33.87], [-7.14, 6.26, 33.83], [-4.2, 8.38, 31.78], [-5.68, 6.3, 31.73], [-11.55, 6.3, 31.73], [-10.07, 8.47, 31.68], [-7.18, 6.38, 29.7], [-8.64, 8.45, 29.57], [-8.62, 4.17, 29.57], [-7.13, 2.01, 29.53], [-10.13, 8.35, 27.5], [-5.69, 1.99, 27.42], [-5.65, 6.34, 27.59], [-4.13, 8.46, 27.31], [-7.09, 2.02, 25.25], [-8.55, 4.21, 25.09], [-8.72, 8.4, 25.29], [-7.05, 6.31, 25.39], [-1.12, 2.09, 46.82], [-2.25, 4.28, 46.13], [-2.23, 8.32, 46.16], [-1.12, 6.27, 47.12], [-4.24, 4.12, 44.62], [-0.03, 6.35, 44.79], [-5.62, 6.35, 44.59], [-10.1, 4.33, 44.52], [-1.28, 6.34, 42.52], [-2.74, 8.44, 42.45], [-2.76, 4.17, 42.45], [-1.25, 2.03, 42.41], [-10.07, 4.14, 40.36], [-11.55, 2.06, 40.31], [-5.68, 2.06, 40.31], [-4.21, 4.23, 40.26], [-1.27, 2.11, 38.21], [-2.75, 4.18, 38.16], [-2.75, 8.42, 38.16], [-1.27, 6.26, 38.12], [-4.2, 4.14, 36.07], [-5.68, 2.06, 36.02], [-11.55, 2.06, 36.02], [-10.07, 4.23, 35.97], [-1.27, 6.35, 33.92], [-2.75, 8.43, 33.87], [-2.75, 4.18, 33.87], [-1.27, 2.01, 33.83], [-10.07, 4.14, 31.78], [-11.55, 2.06, 31.73], [-5.68, 2.06, 31.73], [-4.21, 4.23, 31.68], [-1.28, 2.12, 29.65], [-2.78, 4.17, 29.56], [-2.75, 8.43, 29.56], [-1.3, 6.24, 29.57], [-4.27, 4.11, 27.49], [-11.54, 6.24, 27.53], [-11.5, 2.1, 27.51], [-9.99, 4.23, 27.32], [-1.1, 6.31, 25.35], [-2.66, 8.35, 25.08], [-2.87, 4.43, 25.3], [-1.29, 2.13, 25.32]], "largest_force_eV_per_A": 0.025}, "run_times": ["structure search with the learned potential PET-MAD and D3 (208 atoms): 306 s on 16 vCPUs (Intel Xeon).", "r²SCAN+rVV10 potentials and edges of a bulk crystal in our DFT code, 2 runs (8 to 20 atoms): 8 s each on 16 vCPUs (AMD EPYC).", "HSE06 band edges of a bulk crystal in our DFT code (20 atoms): 29 s on 60 vCPUs (AMD EPYC).", "HSE06 band edges of a bulk crystal in our DFT code (8 atoms): 24 s on 16 vCPUs (Intel Xeon).", "r²SCAN+rVV10 relaxation of a slab in our DFT code, 3 runs (88 to 208 atoms): 128 to 745 s each on 16 vCPUs (AMD EPYC, Intel Xeon).", "r²SCAN+rVV10 single point of a slab in our DFT code, 3 runs (88 to 208 atoms): 68 to 1,155 s each on 16 vCPUs (AMD EPYC, Intel Xeon)."]}